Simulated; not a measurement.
{"series": "Reactions of SnCl2 in the gas: abstraction at Sn–Cl", "what_changes": "the other molecule", "about": "These values are gathered from the members' own records, and the series may have further members that aren't given here. A pair of members is compared in the methods that have both. The methods disagree on it if two put it in opposite orders, each by more than any stated margin, and it's otherwise too close to tell if one is within that margin. Signs are counted likewise. A percentage is null where the mean size is within the margin. Agreement between methods doesn't show that they're right.", "quantities": [{"quantity": "the reaction's enthalpy at 298 K, in kJ/mol", "methods_and_checks": ["Single points in def2-TZVPD in PySCF, on ωB97X-D3(BJ) structures (or in a few cases ωB97X-V's) that the learned potential OrbMol-v2 proposed, with harmonic thermal terms. Each is one reaction of free molecules in the gas, which was listed by rule, and the pair may react faster in another way. Against measurements on small molecules, ωB97M-V missed three of our five marks. Its reaction enthalpies are off by 7 kJ/mol on average (8%) in 27 cases with no transition metal, which passed, and by 20 (24%) in 14 with one, which missed. Its 16 rates of abstraction are off threefold on average, which passed. Its 12 other rates are off twentyfold, and their changes between like cases by 106%, which missed. The worst are its only two of transition metals: Ti(NMe2)4 with NH3 is ten million times too slow, for no known reason, and Fe(CO)4 with H2, which changes spin, 20,000 times too fast. Its 20 activation energies are off by 7 kJ/mol (42%), which missed. In that order CCSD(T), which lacks that Ti case, is off by 6%, 16%, elevenfold, eightfold and 21%. Four more cases have no calculated rate. Nearly all the rates are of silanes and germanes, and none is of Mo, W, Ru, Rh or Ir, nor of an exchange between centres, a silylation, an addition to an oxo or a transfer of O."], "members": [{"member": "SnCl2 + CH3 → SnCl + CH3Cl", "note": "Its own record has doubts.", "ωB97M-V": 41.1, "PW6B95-D3(BJ)": 47.9, "PBE0-D3(BJ)": 46.6, "r²SCAN-D4": 66.0}, {"member": "SnCl2 + GeH3 → SnCl + GeH3Cl", "note": "Its own record has doubts.", "ωB97M-V": -12.0, "PW6B95-D3(BJ)": -6.4, "PBE0-D3(BJ)": -7.7, "r²SCAN-D4": 0.0}, {"member": "SnCl2 + H → SnCl + HCl", "note": "Its own record has doubts.", "ωB97M-V": -35.2, "PW6B95-D3(BJ)": -26.1, "PBE0-D3(BJ)": -25.5, "r²SCAN-D4": -25.1}, {"member": "SnCl2 + SiCl3 → SnCl + SiCl4", "note": "Its own record has doubts.", "ωB97M-V": -68.2, "PW6B95-D3(BJ)": -47.4, "PBE0-D3(BJ)": -49.0, "r²SCAN-D4": -42.2}, {"member": "SnCl2 + SiH3 → SnCl + SiH3Cl", "note": "Its own record has doubts.", "ωB97M-V": -65.6, "PW6B95-D3(BJ)": -52.0, "PBE0-D3(BJ)": -49.6, "r²SCAN-D4": -42.4}], "agreement": {"margin": 4.0, "all methods": {"on_each_member's_sign": {"agree": 4, "disagree": 0, "too_close_to_tell": 1}, "on_each_pair's_order": {"agree": 9, "disagree": 0, "too_close_to_tell": 1}}, "PW6B95-D3(BJ) against ωB97M-V": {"on_each_member's_sign": {"agree": 5, "disagree": 0}, "on_each_pair's_order": {"agree": 9, "disagree": 0, "too_close_to_tell": 1}, "mean_difference": 11.2, "mean_absolute_difference_as_percent_of_the_mean_size": 25.2, "mean_absolute_difference_in_changes_between_members_as_percent_of_their_mean_size": 13.7}, "PBE0-D3(BJ) against ωB97M-V": {"on_each_member's_sign": {"agree": 5, "disagree": 0}, "on_each_pair's_order": {"agree": 9, "disagree": 0, "too_close_to_tell": 1}, "mean_difference": 10.9, "mean_absolute_difference_as_percent_of_the_mean_size": 24.6, "mean_absolute_difference_in_changes_between_members_as_percent_of_their_mean_size": 14.8}, "r²SCAN-D4 against ωB97M-V": {"on_each_member's_sign": {"agree": 4, "disagree": 0, "too_close_to_tell": 1}, "on_each_pair's_order": {"agree": 9, "disagree": 0, "too_close_to_tell": 1}, "mean_difference": 19.2, "mean_absolute_difference_as_percent_of_the_mean_size": 43.3, "mean_absolute_difference_in_changes_between_members_as_percent_of_their_mean_size": 16.4}}}, {"quantity": "the enthalpy of the fastest path's highest saddle over the free reactants at 298 K, in kJ/mol", "methods_and_checks": ["Single points in def2-TZVPD in PySCF, on ωB97X-D3(BJ) structures (or in a few cases ωB97X-V's) that the learned potential OrbMol-v2 proposed, with harmonic thermal terms. Each is one reaction of free molecules in the gas, which was listed by rule, and the pair may react faster in another way. Against measurements on small molecules, ωB97M-V missed three of our five marks. Its reaction enthalpies are off by 7 kJ/mol on average (8%) in 27 cases with no transition metal, which passed, and by 20 (24%) in 14 with one, which missed. Its 16 rates of abstraction are off threefold on average, which passed. Its 12 other rates are off twentyfold, and their changes between like cases by 106%, which missed. The worst are its only two of transition metals: Ti(NMe2)4 with NH3 is ten million times too slow, for no known reason, and Fe(CO)4 with H2, which changes spin, 20,000 times too fast. Its 20 activation energies are off by 7 kJ/mol (42%), which missed. In that order CCSD(T), which lacks that Ti case, is off by 6%, 16%, elevenfold, eightfold and 21%. Four more cases have no calculated rate. Nearly all the rates are of silanes and germanes, and none is of Mo, W, Ru, Rh or Ir, nor of an exchange between centres, a silylation, an addition to an oxo or a transfer of O."], "members": [{"member": "SnCl2 + CH3 → SnCl + CH3Cl", "note": "Its own record has doubts.", "ωB97M-V": 76.3, "PW6B95-D3(BJ)": 56.2, "PBE0-D3(BJ)": 53.5, "r²SCAN-D4": 49.3}, {"member": "SnCl2 + GeH3 → SnCl + GeH3Cl", "note": "Its own record has doubts.", "ωB97M-V": -6.6, "PW6B95-D3(BJ)": -16.8, "PBE0-D3(BJ)": -20.4, "r²SCAN-D4": -17.7}, {"member": "SnCl2 + H → SnCl + HCl", "note": "Its own record has doubts.", "ωB97M-V": -9.3, "PW6B95-D3(BJ)": -16.5, "PBE0-D3(BJ)": -20.7, "r²SCAN-D4": -32.4}, {"member": "SnCl2 + SiCl3 → SnCl + SiCl4", "note": "Its own record has doubts.", "ωB97M-V": -30.1, "PW6B95-D3(BJ)": -34.3, "PBE0-D3(BJ)": -37.5, "r²SCAN-D4": -32.3}, {"member": "SnCl2 + SiH3 → SnCl + SiH3Cl", "note": "Its own record has doubts.", "ωB97M-V": -37.7, "PW6B95-D3(BJ)": -42.9, "PBE0-D3(BJ)": -44.7, "r²SCAN-D4": -41.2}], "agreement": {"margin": 4.0, "all methods": {"on_each_member's_sign": {"agree": 5, "disagree": 0}, "on_each_pair's_order": {"agree": 8, "disagree": 0, "too_close_to_tell": 2}}, "PW6B95-D3(BJ) against ωB97M-V": {"on_each_member's_sign": {"agree": 5, "disagree": 0}, "on_each_pair's_order": {"agree": 9, "disagree": 0, "too_close_to_tell": 1}, "mean_difference": -9.38, "mean_absolute_difference_as_percent_of_the_mean_size": 29.3, "mean_absolute_difference_in_changes_between_members_as_percent_of_their_mean_size": 14.6}, "PBE0-D3(BJ) against ωB97M-V": {"on_each_member's_sign": {"agree": 5, "disagree": 0}, "on_each_pair's_order": {"agree": 9, "disagree": 0, "too_close_to_tell": 1}, "mean_difference": -12.5, "mean_absolute_difference_as_percent_of_the_mean_size": 39.0, "mean_absolute_difference_in_changes_between_members_as_percent_of_their_mean_size": 15.1}, "r²SCAN-D4 against ωB97M-V": {"on_each_member's_sign": {"agree": 5, "disagree": 0}, "on_each_pair's_order": {"agree": 8, "disagree": 0, "too_close_to_tell": 2}, "mean_difference": -13.4, "mean_absolute_difference_as_percent_of_the_mean_size": 41.8, "mean_absolute_difference_in_changes_between_members_as_percent_of_their_mean_size": 27.5}}}]}